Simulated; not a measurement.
{"series": "Two layers of WSe₂, parallel", "what_changes": "the vertical field", "about": "These values are gathered from the members' own records, and the series may have further members that aren't given here. A pair of members is compared in the methods that have both. The methods disagree on it if two put it in opposite orders, each by more than any stated margin, and it's otherwise too close to tell if one is within that margin. Signs are counted likewise. A percentage is null where the mean size is within the margin. Agreement between methods doesn't show that they're right.", "quantities": [{"quantity": "the gap in the first hollow (AbA BcB), in eV", "methods_and_checks": ["Plane-wave PAW DFT in VASP, for free-standing layers with static nuclei, each in its method's own structure. Any values in HSE06 or the RPA are instead single points on the r²SCAN+rVV10 structures. Each layer's type of structure is assumed, and it may never have been made in that form. A stacking's letters are its planes' sites from the bottom, with capitals for the anions and a space between layers. A step is the electrostatic potential in the vacuum above less that below. The response to a field wasn't checked against measurements. The atoms are held."], "members": [{"member": "−2 V/nm", "r²SCAN+rVV10": 1.477, "LDA": 1.3, "HSE06": 1.848}, {"member": "−1 V/nm", "r²SCAN+rVV10": 1.539, "LDA": 1.304}, {"member": "−0.4 V/nm", "r²SCAN+rVV10": 1.555, "LDA": 1.301}, {"member": "0 V/nm", "r²SCAN+rVV10": 1.548, "LDA": 1.298, "HSE06": 1.929}, {"member": "+0.4 V/nm", "r²SCAN+rVV10": 1.525, "LDA": 1.293}, {"member": "+1 V/nm", "r²SCAN+rVV10": 1.487, "LDA": 1.283}, {"member": "+2 V/nm", "r²SCAN+rVV10": 1.419, "LDA": 1.259, "HSE06": 1.756}], "agreement": {"margin": 0.003, "all methods": {"on_each_member's_sign": {"agree": 7, "disagree": 0}, "on_each_pair's_order": {"agree": 14, "disagree": 3, "too_close_to_tell": 4}}, "LDA against r²SCAN+rVV10": {"on_each_member's_sign": {"agree": 7, "disagree": 0}, "on_each_pair's_order": {"agree": 14, "disagree": 3, "too_close_to_tell": 4}, "mean_difference": -0.216, "mean_absolute_difference_as_percent_of_the_mean_size": 14.3, "mean_absolute_difference_in_changes_between_members_as_percent_of_their_mean_size": 76.2}, "HSE06 against r²SCAN+rVV10": {"on_each_member's_sign": {"agree": 3, "disagree": 0}, "on_each_pair's_order": {"agree": 3, "disagree": 0}, "mean_difference": 0.363, "mean_absolute_difference_as_percent_of_the_mean_size": 24.5, "mean_absolute_difference_in_changes_between_members_as_percent_of_their_mean_size": 34.1}}}, {"quantity": "the energy of the bridge over the first hollow (AbA BcB), in meV per cell"}]}